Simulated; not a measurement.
{"material": "I-42m Cu₂CdSnTe₄(101) on P-3m1 CaMg₂As₂(0001)", "family": "junctions of semiconductors and insulators", "design": {"substrate": "CaMg2As2", "film": "Cu2CdSnTe4", "fit": 1}, "method": "One abrupt interface between two stoichiometric slabs in vacuum, at 0 K, with the film strained to the substrate. Indices are on the axes of each space group's standard setting. Each crystal was relaxed beforehand in r²SCAN+rVV10 in VASP. The learned potential PET-MAD ranked its faces and endings, and with D3 chose the arrangement, and but for magnetic metals and some other magnets set the film's thinning and inner displacements and each slab's far face, which DFT holds as they are. r²SCAN+rVV10 in our DFT code (PAW, 480 eV, dipole correction) relaxed up to 6 Å on each side of the interface, and the same atoms of each slab alone, for up to three pairs of endings. The values are those of the pair with the highest work of separation less the cost of its two cuts, which is the potential's less what the bare slabs gain in DFT. Band edges are those of the unstrained bulk crystals in HSE06, plus any spin–orbit shift from r²SCAN in VASP, lined up by the atoms' potentials in each slab's middle, and followed to the interface along any field there.", "check_against_measurements": {"summary": "The valence offsets were compared with published measurements on 103 pairs, whatever face was measured, and the conduction offsets on 40, many of them derived from measured gaps. They were 0.91 and 0.93 eV off (root mean square). Half of the valence offsets were within 0.38 eV, but 19 missed by over 1 eV, and the worst by 3.9 eV. Sorted afterwards, those with a face that is said to be made neutral by a partly filled plane, or with a warning of a field, did no better than predicting no change, and those with a gap of over 6 eV were about 1.2 eV off. The work and the dipole are unchecked. About a fifth of the library was added after this comparison: most of its magnets, ordered alloys and semimetals, every crystal of over 24 atoms, and those with Pr, Nd or a noble gas.", "properties": {"valence offset": {"bar": "missed, with a mean error in a change of 0.92 eV, against a bar of 0.35 and 1.76 for predicting no change", "least_change_taken_as_resolved": "0.95 eV"}, "conduction offset": {"bar": "missed, with a mean error in a change of 0.70 eV, against a bar of 0.35 and 1.42 for predicting no change", "least_change_taken_as_resolved": "0.95 eV"}}}, "known_limit": "Our DFT code often warns that a k-mesh, which is shifted off Γ, lacks the crystal's symmetry. For 107 bulk crystals with that warning, the HSE06 gaps were within 0.1 eV of VASP's. Its effect on the slabs is untested.", "warnings": ["Spin–orbit coupling may close or invert Cu₂CdSnTe₄'s gap, which these edges don't allow for, so they may be out by a few tenths of an eV.", "Nothing tests how far the two crystals would react in time, or whether this interface could be grown. Other faces, endings or oxygen contents can give very different values."], "caution": "Some of these results are doubtful; see the notes after them.", "substrate": {"formula": "CaMg2As2", "space_group": "P-3m1", "lattice_lengths_A": [4.335, 4.335, 7.099], "face": "(0001)", "cells_in_the_ending": 1, "outer_planes_before_relaxing": "Mg, As at 0.8 Å, Ca at 2.6 Å", "on_the_relaxed_bare_face": "each element's outermost atom lies at a depth of 0.0 Å for Mg, 0.6 Å for As and 2.5 Å for Ca", "hse06_gap_eV": 1.84, "r2scan_rvv10_gap_without_spin_orbit_coupling_eV": 1.64, "spin_orbit_coupling_included": true, "bare_ionisation_energy_eV": 3.96, "bare_electron_affinity_eV": 2.12}, "film": {"formula": "Cu2CdSnTe4", "space_group": "I-42m", "lattice_lengths_A": [6.214, 6.214, 12.35], "face": "(101)", "cells_in_the_ending": 1, "outer_planes_before_relaxing": "Te, Sn at 0.6 Å, Te at 1.2 Å, Cu at 2.0 Å", "on_the_relaxed_bare_face": "each element's outermost atom lies at a depth of 0.0 Å for Te, 1.1 Å for Sn, 1.8 Å for Cu and 3.2 Å for Cd", "note": "The lattice lengths are the unstrained crystal's, and the bare levels the strained film's.", "hse06_gap_eV": 0.51, "r2scan_rvv10_gap_without_spin_orbit_coupling_eV": 0.17, "spin_orbit_coupling_included": true, "bare_ionisation_energy_eV": 5.12, "bare_electron_affinity_eV": 4.61}, "fit": "3 cells of Cu₂CdSnTe₄(101) on 8 of CaMg₂As₂(0001), with [11-1] along [1-100], in 130.2 Å² and 216 atoms; the film is strained by +2.0% and −0.9% in the plane and −0.6% along its normal", "values": {"valence_offset_eV": -0.07, "conduction_offset_eV": -1.4, "work_of_separation_J_per_m2": 0.71, "shortest_distance_across_A": 2.72, "interface_dipole_eV": 1.09, "alignment": "between types I and II, as the two valence edges are nearly level"}, "standard_errors": {}, "definitions": {"valence_offset_eV": "The film's valence edge less the substrate's.", "conduction_offset_eV": "The film's conduction edge less the substrate's.", "work_of_separation_J_per_m2": "The energy to part the interface into two relaxed slabs, with the film still strained.", "shortest_distance_across_A": "The shortest distance between an atom of the substrate and one of the film.", "interface_dipole_eV": "How far joining raises the film's levels against the substrate's, from where a common vacuum level puts them."}, "search": ["the learned potential PET-MAD, with D3's dispersion, relaxed 32 placings of 2 pairs of endings, and has a work of separation of 0.82 J/m² for this one", "CaMg₂As₂ ends, before relaxing and in one cell of its face, in Mg, As at 0.8 Å, Ca at 2.6 Å", "Cu₂CdSnTe₄ ends, before relaxing and in one cell of its face, in Te, Sn at 0.6 Å, Te at 1.2 Å, Cu at 2.0 Å"], "other_endings": ["in the same DFT with Cu₂CdSnTe₄ ending in Cu, Te at 0.8 Å, Cd at 1.4 Å, Te at 2.0 Å, which ranks 0.09 J/m² behind: valence offset +0.07 eV, conduction offset −1.26 eV, dipole +1.28 eV and work of separation 0.62 J/m², with a bare ionisation energy of 5.17 eV for Cu₂CdSnTe₄ and Cu–As nearest across (its joined cell's furthest atom, of Cd, moved 1.00 Å; less sure, for a rearranged bare slab)"], "bonding": "shortest distance across 2.72 Å (Te–As, the film's atom first); contacts within 1.17 times their covalent radii and 0.7 Å of both atoms' shortest: Te–As 1.5 per nm² at 2.72 Å, Te–Mg 5.4 per nm² at 2.74–3.13 Å, Sn–Mg 2.3 per nm² at 2.84–3.07 Å", "structure": {"cell_A": [[0.0, 7.509, 0.0], [-17.342, 0.0, 0.0], [0.0, 0.0, 56.0]], "symbols": "Mg As Ca As Mg Mg As Ca As Mg Mg As Ca As Mg Mg As Ca As Mg Mg As Ca As Mg Mg As Ca As Mg Mg As Ca As Mg Mg As Ca As Mg Mg As Ca As Mg Mg As Ca As Mg Mg As Ca As Mg Mg As Ca As Mg Mg As Ca As Mg Mg As Ca As Mg Mg As Ca As Mg Mg As Ca As Mg Mg As Ca As Mg Mg As Ca As Mg Mg As Ca As Mg Mg As Ca As Mg Mg As Ca As Mg Mg As Ca As Mg Mg As Ca As Mg Mg As Ca As Mg Cu Te Cd Te Cu Te Sn Te Cu Te Cd Te Cu Te Sn Te Cu Te Cd Te Cu Te Sn Te Cu Te Cd Te Cu Te Sn Te Cu Te Cd Te Cu Te Sn Te Cu Te Cd Te Cu Te Sn Te Cu Te Cd Te Cu Te Sn Te Cu Te Cd Te Cu Te Sn Te Cu Te Cd Te Cu Te Sn Te Cu Te Cd Te Cu Te Sn Te Cu Te Cd Te Cu Te Sn Te Cu Te Cd Te Cu Te Sn Te", "substrate_atoms": 120, "positions_from_the_learned_potential_A": [[-10.84, 1.26, 6.88], [-13.01, 2.51, 7.5], [-13.0, 0.0, 9.33], [-10.84, 1.25, 11.08], [-13.01, 2.5, 11.9], [-10.84, 1.25, 13.8], [-13.01, 2.5, 14.62], [-13.01, -0.0, 16.4], [-10.84, 1.25, 18.18], [-13.01, 2.5, 19.0], [-10.84, 1.25, 20.9], [-13.03, 2.5, 21.74], [-13.01, 7.46, 23.49], [-10.76, 1.28, 25.15], [-12.88, 2.55, 25.89], [-13.01, 5.01, 6.88], [-15.18, 6.26, 7.5], [-15.17, 3.76, 9.33], [-13.01, 5.01, 11.08], [-15.17, 6.26, 11.9], [-13.01, 5.01, 13.8], [-15.17, 6.26, 14.62], [-15.17, 3.75, 16.4], [-13.01, 5.01, 18.18], [-15.17, 6.26, 19.0], [-13.01, 5.01, 20.9], [-15.17, 6.27, 21.69], [-15.26, 3.88, 23.53], [-13.02, 5.04, 25.17], [-15.16, 5.63, 26.56], [-6.51, 1.26, 6.88], [-8.67, 2.51, 7.5], [-8.67, 0.0, 9.33], [-6.5, 1.25, 11.08], [-8.67, 2.5, 11.9], [-6.5, 1.25, 13.8], [-8.67, 2.5, 14.62], [-8.67, -0.0, 16.4], [-6.5, 1.25, 18.18], [-8.67, 2.5, 19.0], [-6.5, 1.25, 20.9], [-8.67, 2.52, 21.69], [-8.66, 0.08, 23.48], [-6.51, 1.26, 25.11], [-8.61, 2.32, 26.3], [-8.67, 5.01, 6.88], [-10.84, 6.26, 7.5], [-10.84, 3.76, 9.33], [-8.67, 5.01, 11.08], [-10.84, 6.26, 11.9], [-8.67, 5.01, 13.8], [-10.84, 6.26, 14.62], [-10.84, 3.75, 16.4], [-8.67, 5.01, 18.18], [-10.84, 6.26, 19.0], [-8.67, 5.01, 20.9], [-10.83, 6.25, 21.71], [-10.84, 3.74, 23.48], [-8.68, 4.97, 25.31], [-11.0, 6.4, 26.03], [-2.17, 1.26, 6.88], [-4.34, 2.51, 7.5], [-4.33, 0.0, 9.33], [-2.17, 1.25, 11.08], [-4.34, 2.5, 11.9], [-2.17, 1.25, 13.8], [-4.34, 2.5, 14.62], [-4.34, -0.0, 16.4], [-2.17, 1.25, 18.18], [-4.34, 2.5, 19.0], [-2.17, 1.25, 20.9], [-4.33, 2.5, 21.66], [-4.29, 7.51, 23.44], [-2.17, 1.23, 25.09], [-4.34, 2.49, 25.97], [-4.34, 5.01, 6.88], [-6.5, 6.26, 7.5], [-6.5, 3.76, 9.33], [-4.34, 5.01, 11.08], [-6.5, 6.26, 11.9], [-4.34, 5.01, 13.8], [-6.5, 6.26, 14.62], [-6.5, 3.75, 16.4], [-4.34, 5.01, 18.18], [-6.5, 6.26, 19.0], [-4.34, 5.01, 20.9], [-6.52, 6.25, 21.71], [-6.42, 3.69, 23.49], [-4.26, 4.99, 25.11], [-6.32, 6.3, 25.87], [-15.18, 1.26, 6.88], [-0.0, 2.51, 7.5], [-17.34, 0.0, 9.33], [-15.17, 1.25, 11.08], [0.0, 2.5, 11.9], [-15.17, 1.25, 13.8], [0.0, 2.5, 14.62], [0.0, 0.0, 16.4], [-15.17, 1.25, 18.18], [0.0, 2.5, 19.0], [-15.17, 1.25, 20.9], [-17.32, 2.5, 21.71], [-0.03, 7.47, 23.53], [-15.21, 1.26, 25.33], [-0.17, 2.57, 26.09], [-0.0, 5.01, 6.88], [-2.17, 6.26, 7.5], [-2.16, 3.76, 9.33], [-17.34, 5.01, 11.08], [-2.17, 6.26, 11.9], [0.0, 5.01, 13.8], [-2.17, 6.26, 14.62], [-2.17, 3.75, 16.4], [0.0, 5.01, 18.18], [-2.17, 6.26, 19.0], [0.0, 5.01, 20.9], [-2.16, 6.25, 21.67], [-2.14, 3.76, 23.49], [-0.02, 5.04, 25.27], [-2.23, 6.34, 26.15], [-16.75, 2.49, 48.28], [-13.17, 6.94, 49.12], [-1.04, 7.29, 47.55], [-2.95, 5.15, 47.28], [-2.28, 2.64, 46.74], [-16.18, 6.75, 45.85], [-15.79, 4.04, 45.23], [-0.78, 2.62, 44.64], [-0.16, 0.26, 43.85], [-13.96, 4.23, 43.09], [-1.89, 4.02, 42.47], [-15.86, 0.12, 41.88], [-15.18, 5.28, 41.08], [-0.06, 4.2, 40.31], [-16.93, 1.51, 39.71], [-13.5, 5.1, 39.14], [-1.33, 5.24, 38.34], [-3.57, 4.2, 37.57], [-14.62, 6.5, 36.95], [-17.02, 5.1, 36.36], [-16.35, 2.75, 35.57], [-12.79, 6.68, 34.8], [-0.76, 6.49, 34.2], [-3.11, 5.08, 33.62], [-2.57, 2.69, 32.87], [-16.26, 6.58, 32.06], [-15.83, 3.87, 31.39], [-0.82, 2.42, 31.01], [-0.42, 0.03, 30.23], [-14.16, 4.25, 29.16], [-1.64, 3.45, 28.53], [-15.87, 0.55, 27.88], [-5.19, 4.99, 48.28], [-1.61, 1.93, 49.12], [-6.82, 2.29, 47.55], [-8.73, 0.15, 47.28], [-8.06, 5.15, 46.74], [-4.62, 1.74, 45.85], [-4.23, 6.54, 45.23], [-6.56, 5.12, 44.64], [-5.94, 2.77, 43.85], [-2.4, 6.73, 43.09], [-7.67, 6.53, 42.47], [-4.3, 2.62, 41.88], [-3.62, 0.27, 41.08], [-5.84, 6.7, 40.31], [-5.37, 4.02, 39.71], [-1.94, 0.1, 39.14], [-7.11, 0.24, 38.34], [-9.35, 6.71, 37.57], [-3.06, 1.5, 36.95], [-5.46, 0.09, 36.36], [-4.79, 5.25, 35.57], [-1.22, 1.67, 34.8], [-6.54, 1.49, 34.2], [-8.89, 0.07, 33.62], [-8.33, 5.22, 32.84], [-4.76, 1.6, 32.06], [-4.1, 6.41, 31.27], [-6.6, 5.11, 30.95], [-6.07, 2.76, 30.12], [-2.25, 6.23, 29.07], [-7.11, 6.5, 28.59], [-4.11, 2.09, 28.66], [-10.97, 7.5, 48.28], [-7.39, 4.44, 49.12], [-12.6, 4.79, 47.55], [-14.51, 2.65, 47.28], [-13.84, 0.14, 46.74], [-10.4, 4.24, 45.85], [-10.01, 1.54, 45.23], [-12.35, 0.12, 44.64], [-11.72, 5.27, 43.85], [-8.18, 1.72, 43.09], [-13.45, 1.52, 42.47], [-10.08, 5.12, 41.88], [-9.4, 2.77, 41.08], [-11.62, 1.7, 40.31], [-11.15, 6.52, 39.71], [-7.72, 2.6, 39.14], [-12.89, 2.74, 38.34], [-15.13, 1.7, 37.57], [-8.84, 4.0, 36.95], [-11.24, 2.6, 36.36], [-10.57, 0.25, 35.57], [-7.0, 4.17, 34.8], [-12.32, 3.99, 34.2], [-14.67, 2.58, 33.62], [-14.09, 0.21, 32.85], [-10.54, 4.17, 31.99], [-9.96, 1.44, 31.35], [-12.46, 0.21, 30.87], [-12.17, 5.25, 30.36], [-8.16, 1.56, 29.18], [-13.26, 1.59, 28.54], [-9.51, 4.99, 27.89]], "relaxed_positions_A": [[-10.84, 1.26, 6.88], [-13.01, 2.51, 7.5], [-13.0, 0.0, 9.33], [-10.84, 1.25, 11.08], [-13.01, 2.5, 11.9], [-10.84, 1.25, 13.8], [-13.01, 2.5, 14.62], [-13.01, 0.0, 16.4], [-10.84, 1.25, 18.18], [-13.01, 2.5, 19.0], [-10.84, 1.25, 20.9], [-13.03, 2.5, 21.74], [-13.0, 7.46, 23.48], [-10.77, 1.28, 25.14], [-12.86, 2.56, 25.9], [-13.01, 5.01, 6.88], [-15.18, 6.26, 7.5], [-15.17, 3.76, 9.33], [-13.01, 5.01, 11.08], [-15.17, 6.26, 11.9], [-13.01, 5.01, 13.8], [-15.17, 6.26, 14.62], [-15.17, 3.75, 16.4], [-13.01, 5.01, 18.18], [-15.17, 6.26, 19.0], [-13.01, 5.01, 20.9], [-15.18, 6.27, 21.7], [-15.24, 3.88, 23.51], [-13.02, 5.03, 25.18], [-15.14, 5.61, 26.57], [-6.51, 1.26, 6.88], [-8.67, 2.51, 7.5], [-8.67, 0.0, 9.33], [-6.5, 1.25, 11.08], [-8.67, 2.5, 11.9], [-6.5, 1.25, 13.8], [-8.67, 2.5, 14.62], [-8.67, 0.0, 16.4], [-6.5, 1.25, 18.18], [-8.67, 2.5, 19.0], [-6.5, 1.25, 20.9], [-8.67, 2.52, 21.7], [-8.67, 0.07, 23.47], [-6.51, 1.24, 25.11], [-8.62, 2.31, 26.27], [-8.67, 5.01, 6.88], [-10.84, 6.26, 7.5], [-10.84, 3.76, 9.33], [-8.67, 5.01, 11.08], [-10.84, 6.26, 11.9], [-8.67, 5.01, 13.8], [-10.84, 6.26, 14.62], [-10.84, 3.75, 16.4], [-8.67, 5.01, 18.18], [-10.84, 6.26, 19.0], [-8.67, 5.01, 20.9], [-10.83, 6.25, 21.71], [-10.85, 3.75, 23.48], [-8.7, 4.96, 25.37], [-11.02, 6.41, 26.05], [-2.17, 1.26, 6.88], [-4.34, 2.51, 7.5], [-4.33, 0.0, 9.33], [-2.17, 1.25, 11.08], [-4.34, 2.5, 11.9], [-2.17, 1.25, 13.8], [-4.34, 2.5, 14.62], [-4.34, 0.0, 16.4], [-2.17, 1.25, 18.18], [-4.34, 2.5, 19.0], [-2.17, 1.25, 20.9], [-4.33, 2.5, 21.68], [-4.3, 7.5, 23.45], [-2.17, 1.24, 25.12], [-4.36, 2.49, 25.96], [-4.34, 5.01, 6.88], [-6.5, 6.26, 7.5], [-6.5, 3.76, 9.33], [-4.34, 5.01, 11.08], [-6.5, 6.26, 11.9], [-4.34, 5.01, 13.8], [-6.5, 6.26, 14.62], [-6.5, 3.75, 16.4], [-4.34, 5.01, 18.18], [-6.5, 6.26, 19.0], [-4.34, 5.01, 20.9], [-6.52, 6.24, 21.72], [-6.43, 3.69, 23.47], [-4.27, 4.99, 25.12], [-6.33, 6.28, 25.9], [-15.18, 1.26, 6.88], [-0.0, 2.51, 7.5], [-17.34, 0.0, 9.33], [-15.17, 1.25, 11.08], [0.0, 2.5, 11.9], [-15.17, 1.25, 13.8], [0.0, 2.5, 14.62], [0.0, 0.0, 16.4], [-15.17, 1.25, 18.18], [0.0, 2.5, 19.0], [-15.17, 1.25, 20.9], [-17.33, 2.5, 21.72], [-0.02, 7.47, 23.53], [-15.19, 1.27, 25.31], [-0.13, 2.56, 26.06], [-0.0, 5.01, 6.88], [-2.17, 6.26, 7.5], [-2.16, 3.76, 9.33], [-17.34, 5.01, 11.08], [-2.17, 6.26, 11.9], [0.0, 5.01, 13.8], [-2.17, 6.26, 14.62], [-2.17, 3.75, 16.4], [0.0, 5.01, 18.18], [-2.17, 6.26, 19.0], [0.0, 5.01, 20.9], [-2.16, 6.25, 21.68], [-2.14, 3.76, 23.49], [-0.02, 5.04, 25.31], [-2.23, 6.33, 26.16], [-16.73, 2.5, 48.29], [-13.15, 6.95, 49.13], [-1.02, 7.3, 47.56], [-2.93, 5.16, 47.29], [-2.27, 2.65, 46.75], [-16.16, 6.76, 45.87], [-15.77, 4.05, 45.24], [-0.77, 2.63, 44.65], [-0.15, 0.27, 43.86], [-13.95, 4.23, 43.1], [-1.88, 4.03, 42.48], [-15.84, 0.12, 41.89], [-15.17, 5.29, 41.09], [-0.04, 4.21, 40.32], [-16.91, 1.52, 39.73], [-13.49, 5.11, 39.15], [-1.31, 5.25, 38.35], [-3.55, 4.21, 37.58], [-14.6, 6.51, 36.96], [-17.01, 5.11, 36.38], [-16.33, 2.76, 35.58], [-12.77, 6.68, 34.81], [-0.74, 6.5, 34.21], [-3.09, 5.09, 33.63], [-2.55, 2.7, 32.87], [-16.23, 6.56, 32.1], [-15.81, 3.84, 31.4], [-0.82, 2.41, 30.99], [-0.47, -0.01, 30.35], [-14.16, 4.27, 29.19], [-1.69, 3.48, 28.54], [-15.85, 0.56, 27.85], [-5.17, 5.0, 48.29], [-1.59, 1.94, 49.13], [-6.8, 2.3, 47.56], [-8.71, 0.16, 47.29], [-8.05, 5.15, 46.75], [-4.6, 1.75, 45.87], [-4.21, 6.55, 45.24], [-6.55, 5.13, 44.65], [-5.93, 2.77, 43.86], [-2.39, 6.74, 43.1], [-7.66, 6.53, 42.48], [-4.28, 2.63, 41.89], [-3.61, 0.28, 41.09], [-5.82, 6.71, 40.32], [-5.35, 4.02, 39.73], [-1.92, 0.1, 39.15], [-7.09, 0.25, 38.35], [-9.33, 6.71, 37.58], [-3.04, 1.5, 36.96], [-5.45, 0.1, 36.38], [-4.77, 5.26, 35.58], [-1.21, 1.68, 34.81], [-6.52, 1.5, 34.21], [-8.87, 0.08, 33.63], [-8.32, 5.22, 32.86], [-4.72, 1.59, 32.07], [-4.09, 6.4, 31.29], [-6.59, 5.11, 30.97], [-6.06, 2.76, 30.16], [-2.26, 6.24, 29.1], [-7.13, 6.51, 28.61], [-4.12, 2.09, 28.66], [-10.95, 7.51, 48.29], [-7.37, 4.44, 49.13], [-12.58, 4.8, 47.56], [-14.49, 2.66, 47.29], [-13.83, 0.15, 46.75], [-10.38, 4.25, 45.87], [-9.99, 1.54, 45.24], [-12.33, 0.13, 44.65], [-11.71, 5.28, 43.86], [-8.17, 1.73, 43.1], [-13.44, 1.53, 42.48], [-10.06, 5.13, 41.89], [-9.39, 2.78, 41.09], [-11.6, 1.7, 40.32], [-11.13, 6.53, 39.73], [-7.7, 2.61, 39.15], [-12.87, 2.75, 38.35], [-15.11, 1.71, 37.58], [-8.82, 4.01, 36.96], [-11.23, 2.6, 36.38], [-10.55, 0.25, 35.58], [-6.99, 4.18, 34.81], [-12.3, 4.0, 34.21], [-14.65, 2.58, 33.63], [-14.07, 0.22, 32.87], [-10.52, 4.17, 32.0], [-9.94, 1.44, 31.36], [-12.45, 0.22, 30.88], [-12.18, 5.25, 30.41], [-8.15, 1.58, 29.18], [-13.24, 1.6, 28.56], [-9.55, 5.03, 27.95]], "largest_force_eV_per_A": 0.071}, "notes_on_the_results": {"warnings": ["The joined cell has next to no gap in r²SCAN, so the offsets depend on how the states there are filled.", "The crystals have begun to react or mix, and the values include that. These atoms have lost at least half of their shortest bonds to their own crystal, and are bonded to the other: 1 Te of Cu₂CdSnTe₄ (from Cu to As)."]}, "run_times": ["structure search with the learned potential PET-MAD and D3 (216 atoms): 480 s on 16 vCPUs (AMD EPYC).", "r²SCAN+rVV10 potentials and edges of a bulk crystal in our DFT code, 2 runs (5 to 8 atoms): 8 s each on 16 vCPUs (AMD EPYC).", "HSE06 band edges of a bulk crystal in our DFT code, 2 runs (5 to 8 atoms): 8 to 22 s each on 16 vCPUs (AMD EPYC, Intel Xeon).", "r²SCAN+rVV10 relaxation of a slab in our DFT code, 5 runs (96 to 216 atoms): 98 to 1,240 s each on 16 vCPUs (AMD EPYC).", "r²SCAN+rVV10 single point of a slab in our DFT code, 2 runs (216 atoms): 338 to 596 s each on 60 vCPUs (AMD EPYC, Intel Xeon).", "r²SCAN+rVV10 single point of a slab in our DFT code, 3 runs (96 to 120 atoms): 131 to 272 s each on 16 vCPUs (AMD EPYC).", "r²SCAN+rVV10 single point of a slab in our DFT code, with no result as it stopped with an error, 4 runs: 534 to 1,181 s each on 16 vCPUs (AMD EPYC, Intel Xeon)."]}